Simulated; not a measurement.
{"property": "how strain changes a point defect's energies", "host": "wurtzite AlN", "formula": "AlN", "defect": "B on a site of Al paired with a vacancy of Al", "symbol": "B_Al–v_Al", "method": "Plane-wave PAW DFT, in a supercell of 300 sites with one k-point at Γ, Gaussian smearing of 0.01 eV and no symmetry, at 0 K and without vibrations, dispersion or spin–orbit coupling. Each charge starts from its own lowest site, structure and spin, which a search of many sites, rebonded shapes and random moves had found in r²SCAN and HSE06, without strain and with an older build. HSE06 relaxed the atoms to 0.005 eV/Å without strain, and to 0.01 at each strain of the series. DD-r²SCAN and r²SCAN each moved the atoms again, without strain. Each method has its own lattice and elastic constants, and its cutoff's middle is 510 eV in HSE06, 570 eV in DD-r²SCAN and 570 eV in r²SCAN. DD-r²SCAN is a dielectric-dependent global hybrid on r²SCAN, whose 23.6% of exact exchange is the inverse of r²SCAN's optical permittivity. G₀W₀ gives only the slope of the host's gap, on r²SCAN's orbitals and lattice and among 6×6×2 k-points, and warned that its gap or screening isn't converged. Each relaxed cell was searched for lower electronic states, with an open shell's net spin held. A strained one starts from the unstrained structure and magnetic order, so another form may come lower under strain. Dipoles come from the stress less the perfect supercell's, averaged over the defect's own symmetry. Charged formation energies have Kumagai and Oba's correction, with r²SCAN's static permittivity and its slope in the strain. Their dipoles take the band edge's own slope, in place of the program's estimated offset.", "known_error": "Against measurements, and as a share of their mean size, HSE06 missed the volumes of 12 dopants in Si, Ge, GaAs and diamond by 20% on average, the pressure shifts of 16 levels in Si, Ge, GaAs and InP by 19%, and the traceless dipoles of 6 defects in Si and diamond by 26%, with every clear sign right. Most of those levels' shifts are largely the band's own. No other host was checked, and so no oxide or nitride.", "definitions": "Strain and stress are positive in tension. The conventional cell's a lies along x and its b in the plane of x and y, and tensors are listed as xx, yy, zz, yz, xz and xy. The elastic dipole is minus the formation energy's slope in the strain, with the atoms' chemical potentials fixed. The relaxation volume is that energy's slope in the pressure, where 1 Å³ is 6.24 meV/GPa. It's the crystal's change of volume at a fixed number of sites. An atom's listed neighbours are only its nearest, and may leave out bonds that are over about a tenth longer. So these volumes and the series leave out the new site that a vacancy's atom may take elsewhere, which its formation volume and enthalpy would include. A charged defect's values depend on where its electrons go, and have the Fermi level tied to the valence band's top unless they name the conduction band. Where a strain splits either edge, dipoles and slopes take its mean, while the series takes the highest valence state and the lowest conduction one. Under biaxial strain the crystal is a film on the named plane with a free face, and under uniaxial stress a bar along the named direction with free sides, both by linear elasticity. Slopes are for the printed orientation under each equivalent plane or direction. The series takes at each sign the one that lowers the energy most, as if the defect could turn. Each charge is oriented and turned by itself, so the difference of two charges' printed slopes needn't be a level's. The values hold only for the printed form and its copies under the host's symmetry. Any form on an unlike site or along an unlike bond (basal instead of along c, or the reverse) wasn't strained, though it can lie close in energy and have slopes of the other sign.", "notes": ["By the search it can also take the charge 0, +1 and +3, at which it wasn't strained."], "host_crystal": {"space_group": "P6_3mc", "a_b_c_Å": {"HSE06": [3.105, 3.105, 4.968], "DD-r²SCAN": [3.094, 3.094, 4.951], "r²SCAN": [3.107, 3.107, 4.979]}, "volume_per_atom_Å3": {"HSE06": 10.37, "DD-r²SCAN": 10.26, "r²SCAN": 10.41}, "bulk_modulus_GPa": {"HSE06": 212, "DD-r²SCAN": 220, "r²SCAN": 210}, "elastic_constants_in_HSE06_GPa": {"C11": 406, "C12": 140, "C13": 110, "C33": 381, "C44": 123, "C66": 133}, "band_gap_eV": {"HSE06": 5.62, "DD-r²SCAN": 6.79, "r²SCAN": 4.91}, "gap_under_pressure_meV_per_GPa": {"HSE06": 43.7, "DD-r²SCAN": 43.8, "r²SCAN": 42.1, "G₀W₀": 47.5}, "dipole_to_add_per_unit_charge_for_the_conduction_band_in_HSE06_eV": [12.2, 12.2, 4.4, 0.0, 0.0, 0.0]}, "states": [{"charge": -1, "net_spin_μB": 2, "structure_in_HSE06": {"point_group_within_0.04_Å": "1", "in_words": "One B has 4 N at 1.59 to 1.67 Å, and lies on a site of Al, which in the perfect crystal has 4 neighbours at a mean 1.89 Å. A site of Al, which in the perfect crystal has 4 neighbours at a mean 1.89 Å, is empty, with 3 N at 2.01 to 2.10 Å and 1 N at 2.28 Å from its middle. The host's other largest moves are N by 0.47 Å. The largest moments, in μB, are 0.71 on N, 0.66 on N and 0.10 on N.", "nearest_atoms_Å": ["B -1.59 0.01 0.02", "N -0.44 -0.90 -0.59", "N -1.54 0.00 1.67", "N -1.55 1.56 -0.53", "N -2.93 -0.80 -0.54", "N 1.59 1.91 -0.61", "N 3.28 -1.00 -0.61", "N 1.58 -0.01 2.09"]}, "Bader_charges_and_volumes_in_HSE06": "B +2.19 e and 2.0 Å³; the perfect host's Al +2.48 e and 3.7 Å³; the perfect host's N -2.48 e and 17.0 Å³", "elastic_dipole_eV": {"HSE06": [-1.0, -5.2, -17.2, 0.4, 0.7, -0.9], "DD-r²SCAN": [-0.8, -5.1, -17.3, 0.4, 0.7, -0.9], "r²SCAN": [-1.1, -5.4, -17.3, 0.4, 0.5, -1.0]}, "relaxation_volume_Å3": {"HSE06": -6.3, "DD-r²SCAN": -6.1, "r²SCAN": -6.5}, "relaxation_volume_with_the_Fermi_level_at_the_conduction_band_Å3": {"HSE06": -13.3, "DD-r²SCAN": -13.1, "r²SCAN": -13.3}, "slopes_of_the_formation_energy": {"meV_per_%_of_biaxial_strain": {"(0 0 1)": {"HSE06": -38, "DD-r²SCAN": -38, "r²SCAN": -31}}, "meV_per_%_of_strain_under_uniaxial_stress": {"[1 0 0]": {"HSE06": -40, "DD-r²SCAN": -41, "r²SCAN": -39}, "[1 1 0]": {"HSE06": 10, "DD-r²SCAN": 10, "r²SCAN": 14}, "[0 1 0]": {"HSE06": -10, "DD-r²SCAN": -10, "r²SCAN": -8}}}}, {"charge": -2, "net_spin_μB": 1, "structure_in_HSE06": {"point_group_within_0.04_Å": "1", "in_words": "One B has 4 N at 1.58 to 1.68 Å, and lies on a site of Al, which in the perfect crystal has 4 neighbours at a mean 1.89 Å. A site of Al, which in the perfect crystal has 4 neighbours at a mean 1.89 Å, is empty, with 4 N at 2.05 to 2.29 Å from its middle. The host's other largest moves are N by 0.48 Å and N by 0.33 Å. The largest moments, in μB, are 0.71 on N.", "nearest_atoms_Å": ["B 0.80 1.37 0.02", "N -0.55 0.83 -0.60", "N 0.77 1.34 1.66", "N 2.13 0.56 -0.54", "N 0.77 2.95 -0.54", "N 0.89 -2.35 -0.66", "N -2.52 -2.35 -0.66", "N -0.80 -1.35 2.20"]}, "Bader_charges_and_volumes_in_HSE06": "B +2.19 e and 2.0 Å³", "elastic_dipole_eV": {"HSE06": [1.8, 3.1, -20.0, 0.2, -0.3, 2.2], "DD-r²SCAN": [1.9, 3.3, -20.4, 0.2, -0.3, 2.3], "r²SCAN": [1.4, 2.5, -20.3, 0.3, -0.4, 2.3]}, "relaxation_volume_Å3": {"HSE06": -4.5, "DD-r²SCAN": -4.4, "r²SCAN": -4.9}, "relaxation_volume_with_the_Fermi_level_at_the_conduction_band_Å3": {"HSE06": -18.5, "DD-r²SCAN": -18.5, "r²SCAN": -18.4}, "slopes_of_the_formation_energy": {"meV_per_%_of_biaxial_strain": {"(0 0 1)": {"HSE06": -164, "DD-r²SCAN": -167, "r²SCAN": -151}}, "meV_per_%_of_strain_under_uniaxial_stress": {"[1 0 0]": {"HSE06": -50, "DD-r²SCAN": -51, "r²SCAN": -46}, "[1 1 0]": {"HSE06": -87, "DD-r²SCAN": -89, "r²SCAN": -83}, "[0 1 0]": {"HSE06": -38, "DD-r²SCAN": -38, "r²SCAN": -32}}}}, {"charge": -3, "net_spin_μB": 0, "structure_in_HSE06": {"point_group_within_0.1_Å": "1", "in_words": "One B has 1 N at 1.50 Å and 3 N at 1.69 to 1.73 Å, and lies on a site of Al, which in the perfect crystal has 4 neighbours at a mean 1.89 Å. A site of Al, which in the perfect crystal has 4 neighbours at a mean 1.89 Å, is empty, with 4 N at 2.08 to 2.34 Å from its middle. The host's other largest moves are N by 0.44 Å and N by 0.43 Å.", "nearest_atoms_Å": ["B -1.55 -0.03 0.00", "N -0.42 -0.85 -0.55", "N -1.58 0.03 1.69", "N -3.03 -0.77 -0.52", "N -1.57 1.62 -0.53", "N 1.57 2.01 -0.64", "N 3.28 -0.97 -0.64", "N 1.56 0.03 2.34"]}, "Bader_charges_and_volumes_in_HSE06": "B +2.18 e and 2.1 Å³", "elastic_dipole_eV": {"HSE06": [12.9, 6.7, -27.1, -0.5, 0.0, 0.6], "DD-r²SCAN": [13.4, 7.0, -27.6, -0.6, 0.1, 0.6], "r²SCAN": [12.6, 6.5, -27.4, -0.6, 0.2, 0.7]}, "relaxation_volume_Å3": {"HSE06": -3.1, "DD-r²SCAN": -3.0, "r²SCAN": -3.3}, "relaxation_volume_with_the_Fermi_level_at_the_conduction_band_Å3": {"HSE06": -24.1, "DD-r²SCAN": -24.0, "r²SCAN": -23.6}, "slopes_of_the_formation_energy": {"meV_per_%_of_biaxial_strain": {"(0 0 1)": {"HSE06": -351, "DD-r²SCAN": -360, "r²SCAN": -342}}, "meV_per_%_of_strain_under_uniaxial_stress": {"[1 0 0]": {"HSE06": -165, "DD-r²SCAN": -169, "r²SCAN": -162}, "[1 1 0]": {"HSE06": -111, "DD-r²SCAN": -115, "r²SCAN": -110}, "[0 1 0]": {"HSE06": -98, "DD-r²SCAN": -100, "r²SCAN": -95}}}}], "levels": [{"transition": "(-1/-2)", "above_the_valence_band_eV": {"HSE06": 2.4, "DD-r²SCAN": 2.97, "r²SCAN": 1.97}, "growth_of_its_distance_from_the_valence_band_meV_per_GPa": {"HSE06": 11, "DD-r²SCAN": 10, "r²SCAN": 10}, "growth_of_its_distance_from_the_conduction_band_meV_per_GPa": {"HSE06": 32, "DD-r²SCAN": 33, "r²SCAN": 32}}, {"transition": "(-2/-3)", "above_the_valence_band_eV": {"HSE06": 3.03, "DD-r²SCAN": 3.63, "r²SCAN": 2.52}, "growth_of_its_distance_from_the_valence_band_meV_per_GPa": {"HSE06": 9, "DD-r²SCAN": 9, "r²SCAN": 10}, "growth_of_its_distance_from_the_conduction_band_meV_per_GPa": {"HSE06": 35, "DD-r²SCAN": 35, "r²SCAN": 32}}], "agreement_of_the_methods": "Each of the defect's volumes and slopes has 3 methods. Of the 22 that aren't close to zero, they agree on every sign, and their range is a median 7% of the largest size. They agree on the order of the charges' volumes.", "series_in_HSE06": {"hydrostatic_pressure": {"volume_change_%": [-1.5, 0.0, 1.5], "pressure_GPa": [3.27, 0.0, -3.08], "band_gap_eV": [5.761, 5.623, 5.485], "charge_-1": {"change_in_formation_energy_meV": [-138, 0, 116], "mean_distance_from_B_to_its_4_nearest_N_Å": [1.63, 1.638, 1.646], "mean_distance_from_an_empty_site_of_Al_to_its_neighbours_Å": [2.08, 2.11, 2.139]}, "charge_-2": {"change_in_formation_energy_meV": [-103, 0, 82], "mean_distance_from_B_to_its_4_nearest_N_Å": [1.631, 1.639, 1.648], "mean_distance_from_an_empty_site_of_Al_to_its_neighbours_Å": [2.133, 2.162, 2.19]}, "charge_-3": {"change_in_formation_energy_meV": [-77, 0, 55], "mean_distance_from_B_to_its_1_nearest_N_Å": [1.501, 1.503, 1.505], "mean_distance_from_an_empty_site_of_Al_to_its_neighbours_Å": [2.16, 2.188, 2.216]}, "(-1/-2)_above_the_valence_band_eV": [2.437, 2.402, 2.368], "(-2/-3)_above_the_valence_band_eV": [3.054, 3.028, 3.0]}, "biaxial_strain_on_(0 0 1)": {"strain_%": [-2.0, -1.0, 0.0, 1.0, 2.0], "stress_GPa": [-10.51, -5.05, 0.0, 4.65, 8.92], "volume_change_per_unit_strain": 1.42, "band_gap_eV": [6.014, 5.84, 5.623, 5.405, 5.189], "rise_of_the_valence_top_beyond_its_mean_slope_meV": [28, -2, 0, -4, -15], "charge_-1": {"change_in_formation_energy_meV": [-25, 22, 0, -50, -124], "mean_distance_from_B_to_its_4_nearest_N_Å": [1.625, 1.632, 1.638, 1.645, 1.652], "mean_distance_from_an_empty_site_of_Al_to_its_neighbours_Å": [2.06, 2.085, 2.11, 2.136, 2.16]}, "charge_-2": {"change_in_formation_energy_meV": [184, 148, 0, -180, -385], "mean_distance_from_B_to_its_4_nearest_N_Å": [1.626, 1.632, 1.639, 1.646, 1.654], "mean_distance_from_an_empty_site_of_Al_to_its_neighbours_Å": [2.091, 2.125, 2.162, 2.199, 2.233]}, "charge_-3": {"change_in_formation_energy_meV": [534, 341, 0, -360, -736], "mean_distance_from_B_to_its_1_nearest_N_Å": [1.493, 1.499, 1.503, 1.506, 1.504], "mean_distance_from_an_empty_site_of_Al_to_its_neighbours_Å": [2.117, 2.154, 2.188, 2.216, 2.244]}, "(-1/-2)_above_the_valence_band_eV": [2.612, 2.528, 2.402, 2.272, 2.141], "(-2/-3)_above_the_valence_band_eV": [3.377, 3.221, 3.028, 2.848, 2.677]}, "uniaxial_stress_along_[1 0 0]_unless_another_is_named": {"strain_%": [-1.0, 0.0, 1.0], "stress_GPa": [-3.53, 0.0, 3.35], "volume_change_per_unit_strain": 0.51, "band_gap_eV": [5.698, 5.623, 5.544], "charge_-1": {"direction": ["[1 1 0]", null, "[1 0 0]"], "change_in_formation_energy_meV": [-18, 0, -46], "mean_distance_from_B_to_its_4_nearest_N_Å": [1.635, 1.638, 1.639], "mean_distance_from_an_empty_site_of_Al_to_its_neighbours_Å": [2.1, 2.11, 2.121]}, "charge_-2": {"direction": ["[0 1 0]", null, "[1 1 0]"], "change_in_formation_energy_meV": [30, 0, -94], "mean_distance_from_B_to_its_4_nearest_N_Å": [1.636, 1.639, 1.641], "mean_distance_from_an_empty_site_of_Al_to_its_neighbours_Å": [2.148, 2.162, 2.177]}, "charge_-3": {"direction": ["[0 1 0]", null, "[1 0 0]"], "change_in_formation_energy_meV": [92, 0, -170], "mean_distance_from_B_to_its_1_nearest_N_Å": [1.498, 1.503, 1.503], "mean_distance_from_an_empty_site_of_Al_to_its_neighbours_Å": [2.177, 2.188, 2.2]}, "(-1/-2)_above_the_valence_band_eV": [2.451, 2.402, 2.354], "(-2/-3)_above_the_valence_band_eV": [3.089, 3.028, 2.952]}}, "run_times": ["HSE06 relaxation and search for lower states of the perfect supercell, in the DFT code (300 atoms): 30 s on one H100.", "HSE06 relaxation and search for lower states, in the DFT code, 3 runs (299 atoms): 34 to 38 s each on one H200.", "HSE06 relaxations and searches for lower states under strain of the perfect supercell, in the DFT code, 5 runs (300 atoms): 50 to 97 s each on one H200.", "HSE06 relaxations and searches for lower states under strain, in the DFT code, 3 runs (299 atoms): 183 to 209 s each on one H200.", "DD-r²SCAN relaxation and search for lower states of the perfect supercell, in the DFT code (300 atoms): 43 s on one H200.", "DD-r²SCAN relaxation and search for lower states, in the DFT code, 2 runs (299 atoms): 45 to 49 s each on one H200.", "DD-r²SCAN relaxation and search for lower states, in the DFT code (299 atoms): 46 s on one H100.", "r²SCAN relaxation and search for lower states of the perfect supercell, in the DFT code (300 atoms): 66 s on 16 vCPUs (AMD EPYC).", "r²SCAN relaxation and search for lower states, in the DFT code, 3 runs (299 atoms): 82 to 152 s each on 16 vCPUs (AMD EPYC)."]}